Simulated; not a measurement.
{"property": "energy of a planar fault in a random alloy", "host": "Cu", "host_structure": "fcc", "alloy": "Cu(1−x)Pd(x) at x = 0.75", "fault": "midpoint of the slip by 1/6[1 1 -2] on (1 1 1)", "series": ["The midpoint of the slip by 1/6[1 1 -2] on (1 1 1) in fcc Cu(1−x)Pd(x)"], "definition": "The energy is the excess over the same cell before it slips, for each unit of area. The midpoint lies at or near the top of the slip's barrier. It's the mean over six planes, each slipped in turn, with no atoms changing places, and so with no segregation. The alloy is taken as random, in the host's structure, and needn't be stable so.", "method": "r²SCAN, with plane waves and PAW, in a leaning periodic cell of 72 atoms with no vacuum, and one fault in its 13 Å. The cell is a special quasirandom one of our own making, with as many guests in each plane, annealed so that their pairs, and the changes in those on slipping, are near a random alloy's. Its volume and atoms were relaxed. After each slip the atoms and the cell's height relaxed again, with each atomic plane's centre held sideways. The plane waves faded out smoothly about a cutoff of 450 eV, with Gaussian smearing of 0.2 eV, and energies are taken to zero width. It was relaxed on 3×3×2 k-points, and its energy is on 6×6×4. The DFT code's search for lower electronic states ran on each final structure, on the coarser mesh, and included magnetic ones. PBEsol and RPBE repeated every slip as single points on r²SCAN's structures, at 360 and 360 eV. The structures were scaled by 0.997 for PBEsol and 1.027 for RPBE, which brings the pure host to that functional's own volume. There is no spin–orbit coupling, and no vibration or temperature. r²SCAN took 3 such cells, from different seeds, and the energy is their mean. The other methods took the first alone, and add r²SCAN's change from that to the mean. The details below are the first's.", "known_errors": "The energy of slip hasn't been checked against measurements. Denser k-meshes moved three metallic alloys' energies by about 2 mJ/m² or less, which is up to a third of a small one. Six pure metals in this short cell were within 3 mJ/m² of their own records, which is 16% for Ag. Dilute cells from different seeds can be alike, and then understate the error. ", "fault_energy_mJ_per_m2": {"r2SCAN": 202, "PBEsol": 232, "RPBE": 181}, "agreement": "The methods agree on the sign. They span 51, or 25% of their mean size.", "by_cell_r2SCAN_mJ_per_m2": [200, 202, 205], "by_slip_mJ_per_m2": {"r2SCAN": [208, 188, 204, 214, 189, 200], "PBEsol": [237, 217, 235, 242, 218, 231], "RPBE": [184, 168, 182, 189, 170, 180]}, "standard_deviation_of_single_slips_r2SCAN_mJ_per_m2": 10.2, "at_the_fault_r2SCAN": {"on_the_coarser_mesh_mJ_per_m2": 203, "expansion_along_the_normal_ang": 0.06, "bonds_across_a_plane": {"Cu–Cu": {"count": 1.5, "mean_ang": 2.612}, "Cu–Pd": {"count": 10.2, "mean_ang": 2.682}, "Pd–Pd": {"count": 17.7, "mean_ang": 2.784}}}, "before_the_slip_r2SCAN": {"a_ang": 3.84, "a_over_the_host's": 1.0739, "bonds_in_the_cell": {"Cu–Cu": {"count": 26.0, "mean_ang": 2.694}, "Cu–Pd": {"count": 164.0, "mean_ang": 2.686}, "Pd–Pd": {"count": 242.0, "mean_ang": 2.739}}, "mean_bader_charges_e": {"Pd": -0.09, "Cu": 0.26}, "cell_ang": [[8.146, -4.703, 0.0], [0.0, 9.406, 0.0], [0.0, 0.0, 13.302]], "atoms_ang": ["Pd 1.346 0.747 1.044", "Cu 2.713 3.139 1.100", "Pd 4.029 0.739 1.090", "Pd 5.391 3.144 1.096", "Pd 6.812 0.792 1.134", "Pd 0.017 7.858 1.058", "Pd 1.404 5.553 1.147", "Cu 2.715 -1.565 1.105", "Pd 4.073 5.516 1.168", "Pd 5.453 -1.619 1.149", "Cu 6.789 -3.933 1.102", "Pd 0.060 3.127 1.101", "Pd 2.684 1.570 3.288", "Pd 4.026 3.964 3.331", "Pd 5.430 1.544 3.353", "Pd 6.765 3.925 3.285", "Cu 0.012 6.285 3.332", "Pd 1.375 -0.866 3.275", "Cu 2.748 6.268 3.349", "Pd 4.083 -0.890 3.359", "Cu 5.413 -3.146 3.335", "Pd 6.791 -0.767 3.360", "Pd -0.060 1.556 3.294", "Pd 1.369 4.003 3.349", "Pd 0.008 -0.014 5.532", "Pd 1.344 2.393 5.558", "Pd 2.761 -0.040 5.533", "Pd 4.050 2.365 5.552", "Cu 5.421 -0.016 5.574", "Pd 6.783 2.306 5.542", "Pd -0.016 4.738 5.588", "Pd 1.441 6.968 5.499", "Cu 2.714 4.716 5.559", "Cu 4.074 -2.365 5.527", "Pd 5.385 4.747 5.507", "Pd 6.684 -2.298 5.550", "Pd 1.404 0.794 7.797", "Pd 2.707 3.185 7.850", "Pd 4.145 0.756 7.741", "Pd 5.435 3.156 7.776", "Cu 6.775 0.777 7.739", "Pd 0.022 7.781 7.752", "Cu 1.359 5.471 7.744", "Pd 2.745 -1.603 7.749", "Pd 4.046 5.509 7.704", "Cu 5.423 -1.539 7.729", "Pd 6.790 -3.865 7.749", "Pd -0.009 3.222 7.787", "Cu 2.735 1.587 9.979", "Cu 4.054 3.913 9.988", "Pd 5.417 1.605 9.952", "Pd 6.793 3.955 9.992", "Pd 0.027 6.220 9.923", "Pd 1.370 -0.770 10.091", "Pd 2.676 6.199 9.958", "Pd 4.034 -0.753 9.982", "Pd 5.387 -3.123 9.957", "Pd 6.770 -0.770 9.927", "Pd 0.044 1.599 9.990", "Cu 1.386 3.896 9.982", "Cu 0.013 -0.006 12.204", "Pd 1.402 2.294 12.157", "Cu 2.685 -0.020 12.210", "Pd 4.047 2.331 12.160", "Pd 5.415 -0.006 12.186", "Pd 6.842 2.371 12.176", "Pd 0.048 4.707 12.164", "Cu 1.364 7.080 12.213", "Pd 2.711 4.686 12.184", "Pd 3.978 -2.310 12.237", "Pd 5.441 4.716 12.205", "Pd 6.807 -2.399 12.217"]}, "run_times": ["r²SCAN relaxation of the perfect crystal, in the DFT code (1 atoms): 12 s on 8 vCPUs (AMD EPYC).", "r²SCAN relaxation and single point of the perfect alloy, in the DFT code, 3 runs (72 atoms): 739 to 911 s each on 16 vCPUs (AMD EPYC).", "r²SCAN relaxation and single point of the alloy, slipped on one plane, in the DFT code, 18 runs (72 atoms): 564 to 865 s each on 16 vCPUs (AMD EPYC).", "PBEsol search for the perfect crystal's volume, in the DFT code (1 atoms): 4 s on 8 vCPUs (AMD EPYC).", "PBEsol single points on r²SCAN's structures, in the DFT code, 7 runs (72 atoms): 219 to 281 s each on 16 vCPUs (AMD EPYC).", "RPBE search for the perfect crystal's volume, in the DFT code (1 atoms): 6 s on 8 vCPUs (AMD EPYC).", "RPBE single points on r²SCAN's structures, in the DFT code, 7 runs (72 atoms): 194 to 280 s each on 16 vCPUs (AMD EPYC)."]}